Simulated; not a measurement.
{"material": "P6₃/mmc Re(10-11) on F-43m ZnS(110)", "family": "metals on semiconductors and insulators", "design": {"substrate": "ZnS", "film": "Re", "fit": 1}, "method": "One abrupt interface between two stoichiometric slabs in vacuum, at 0 K, with the film strained to the substrate. Indices are on the axes of each space group's standard setting. Each crystal was relaxed beforehand in r²SCAN+rVV10 in VASP. The learned potential PET-MAD ranked its faces and endings, and with D3 chose the arrangement, and but for magnetic metals and some other magnets set the film's thinning and inner displacements and each slab's far face, which DFT holds as they are. r²SCAN+rVV10 in our DFT code (PAW, 480 eV, dipole correction) relaxed up to 6 Å on each side of the interface, and the same atoms of each slab alone, for up to three pairs of endings. The values are those of the pair with the highest work of separation less the cost of its two cuts, which is the potential's less what the bare slabs gain in DFT. Band edges are those of the unstrained bulk crystals in HSE06, plus any spin–orbit shift from r²SCAN in VASP, lined up by the atoms' potentials in each slab's middle, and followed to the interface along any field there.", "check_against_measurements": {"summary": "The barriers were compared with published measurements on 249 pairs, whatever face was measured and with a pair's two barriers related by its measured gap, and were 0.45 eV off for electrons and 0.53 for holes (root mean square), with the largest misses on wide gaps. Their differences between two substrates under one metal beat predicting none, though for electrons only narrowly without the gaps of over 5 eV, but those between two metals on one substrate didn't: they were 0.44 eV off against 0.38, though 70% of those measured at 0.2 eV or more had the right sign. The works were compared with those of 62 pairs, mostly from liquid drops on ceramics or glass and then raised by 28% (the median by which the solid metals' calculated surface energies exceed their liquids' measured surface tensions), and were 0.76 J/m² too high on average, most of all on nitrides, SiC and diamond, and their differences were worse than predicting none (1.04 against 0.54 J/m²). The dipole is unchecked. Where two metals' barriers were calculated to differ by 0.65 eV or more, the measured difference was typically a third of that, so a ranking of metals is the calculation's, and may not hold in real contacts. The 25 electron barriers that were calculated at 0.6 eV or less, with 1.5 eV or more for holes, were 0.5 eV too low on average. About a fifth of the library was added after this comparison: most of its magnets, ordered alloys and semimetals, every crystal of over 24 atoms, and those with Pr, Nd or a noble gas. Eleven electron barriers with those metals, seven of them Cr's, were then 0.77 eV off, or 0.43 without Cr on BN, which was 2.2 eV too low. Three more were stopped unfinished.", "properties": {"electron barrier": {"bar": "missed, with an error in a change of substrate of 0.63 eV, against a bar of 0.40 and 1.31 for predicting no change", "least_change_taken_as_resolved": "0.65 eV"}, "hole barrier": {"bar": "missed, with an error in a change of substrate of 0.80 eV, against a bar of 0.40 and 1.71 for predicting no change", "least_change_taken_as_resolved": "0.8 eV"}}, "failed": {"a barrier's change between two metals on one substrate": "an error of 0.44 eV, against a bar of 0.40 and 0.38 for predicting no change", "work of separation": "an error in a change of 1.04 J/m², against a bar of 0.45 and 0.54 for predicting no change"}}, "known_limit": "Against measurements of liquid metals on crystals with a gap, this method's works of separation did worse than predicting no change. They are those of ideal, clean faces, and can be many times the measured ones, above all on diamond, SiC and nitrides. Our DFT code often warns that a k-mesh, which is shifted off Γ, lacks the crystal's symmetry. For 107 bulk crystals with that warning, the HSE06 gaps were within 0.1 eV of VASP's. Its effect on the slabs is untested.", "warnings": ["Nothing tests how far the two crystals would react in time, or whether this interface could be grown. Other faces, endings or oxygen contents can give very different values."], "caution": "Some of these results are doubtful; see the notes after them.", "substrate": {"formula": "ZnS", "space_group": "F-43m", "lattice_lengths_A": [5.37, 5.37, 5.37], "face": "(110)", "cells_in_the_ending": 1, "outer_planes_before_relaxing": "ZnS, ZnS at 1.9 Å", "on_the_relaxed_bare_face": "each element's outermost atom lies at a depth of 0.0 Å for S and 0.6 Å for Zn", "hse06_gap_eV": 3.4, "r2scan_rvv10_gap_without_spin_orbit_coupling_eV": 2.7, "spin_orbit_coupling_included": true, "bare_ionisation_energy_eV": 6.79, "bare_electron_affinity_eV": 3.39}, "film": {"formula": "Re", "space_group": "P6_3/mmc", "lattice_lengths_A": [2.751, 2.751, 4.448], "face": "(10-11)", "cells_in_the_ending": 1, "outer_planes_before_relaxing": "Re, Re at 0.4 Å, Re at 2.1 Å, Re at 2.5 Å", "note": "The lattice lengths are the unstrained crystal's, and the bare levels the strained film's.", "bare_work_function_eV": 5.14}, "fit": "6 cells of Re(10-11) on 4 of ZnS(110), with [1-10-1] along [1-1-2], in 81.6 Å² and 152 atoms; the film is strained by +1.5% and −3.5% in the plane and +1.2% along its normal", "values": {"electron_barrier_eV": 0.68, "hole_barrier_eV": 2.72, "work_of_separation_J_per_m2": 2.35, "shortest_distance_across_A": 2.3, "interface_dipole_eV": 1.07}, "standard_errors": {}, "definitions": {"electron_barrier_eV": "The substrate's conduction edge less the Fermi level.", "hole_barrier_eV": "The Fermi level less the substrate's valence edge.", "work_of_separation_J_per_m2": "The energy to part the interface into two relaxed slabs, with the film still strained.", "shortest_distance_across_A": "The shortest distance between an atom of the substrate and one of the film.", "interface_dipole_eV": "How far joining raises the film's levels against the substrate's, from where a common vacuum level puts them."}, "search": ["the learned potential PET-MAD, with D3's dispersion, relaxed 32 placings, and has a work of separation of 2.54 J/m² for this one", "ZnS ends, before relaxing and in one cell of its face, in ZnS, ZnS at 1.9 Å", "Re ends, before relaxing and in one cell of its face, in Re, Re at 0.4 Å, Re at 2.1 Å, Re at 2.5 Å"], "other_endings": [], "bonding": "shortest distance across 2.30 Å (Re–S, the film's atom first); contacts within 1.17 times their covalent radii and 0.7 Å of both atoms' shortest: Re–S 17.2 per nm² at 2.30–2.62 Å, Re–Zn 17.2 per nm² at 2.53–3.00 Å", "structure": {"cell_A": [[3.798, 5.37, 0.0], [-11.392, 5.37, 0.0], [0.0, 0.0, 43.2]], "symbols": "Zn S Zn S Zn S Zn S Zn S Zn S Zn S Zn S Zn S Zn S Zn S Zn S Zn S Zn S Zn S Zn S Zn S Zn S Zn S Zn S Zn S Zn S Zn S Zn S Zn S Zn S Zn S Zn S Zn S Zn S Zn S Zn S Zn S Zn S Zn S Zn S Zn S Zn S Zn S Zn S Re Re Re Re Re Re Re Re Re Re Re Re Re Re Re Re Re Re Re Re Re Re Re Re Re Re Re Re Re Re Re Re Re Re Re Re Re Re Re Re Re Re Re Re Re Re Re Re Re Re Re Re Re Re Re Re Re Re Re Re Re Re Re Re Re Re Re Re Re Re Re Re", "substrate_atoms": 80, "positions_from_the_learned_potential_A": [[-5.7, 8.44, 7.2], [-7.6, 4.12, 6.63], [-7.59, 5.37, 8.57], [-5.7, 6.71, 8.67], [-5.7, 8.07, 10.58], [-7.59, 9.42, 10.53], [-7.6, 5.37, 12.45], [-5.7, 6.71, 12.45], [-5.7, 8.06, 14.35], [-7.6, 4.03, 14.35], [-7.6, 5.37, 16.25], [-5.7, 6.71, 16.25], [-5.7, 8.06, 18.15], [-7.6, 9.4, 18.15], [-7.55, 5.45, 19.97], [-5.66, 6.77, 20.1], [-5.69, 8.3, 21.83], [-7.7, 9.44, 21.88], [-7.13, 4.81, 24.03], [-5.69, 7.87, 24.1], [-5.7, 3.07, 7.2], [-3.8, 4.12, 6.63], [-3.8, 5.37, 8.57], [-1.9, 6.71, 8.67], [-5.7, 2.7, 10.58], [-7.59, 4.05, 10.53], [-3.8, 5.37, 12.45], [-1.9, 6.71, 12.45], [-5.7, 2.69, 14.35], [-3.8, 4.03, 14.35], [-3.8, 5.37, 16.25], [-1.9, 6.71, 16.25], [-1.9, 8.06, 18.15], [-7.6, 4.03, 18.15], [-3.81, 5.36, 20.02], [-1.92, 6.68, 20.09], [-2.02, 7.99, 21.99], [-7.53, 4.17, 21.89], [-3.95, 4.61, 23.89], [-2.49, 7.29, 24.37], [1.9, 3.07, 7.2], [-7.6, 9.49, 6.63], [-7.59, 10.74, 8.57], [-9.49, 6.71, 8.67], [1.9, 2.7, 10.58], [0.0, 4.05, 10.53], [3.8, 5.37, 12.45], [-9.49, 6.71, 12.45], [1.9, 2.69, 14.35], [-7.6, 9.4, 14.35], [0.0, 0.0, 16.25], [-9.49, 6.71, 16.25], [1.9, 2.69, 18.15], [-0.0, 4.03, 18.15], [-0.05, 0.03, 19.99], [-9.51, 6.67, 20.03], [-9.46, 7.93, 21.93], [0.07, 4.0, 21.84], [3.1, 4.54, 24.05], [-9.36, 6.89, 24.09], [-1.9, 3.07, 7.2], [-0.0, 4.12, 6.63], [0.0, 5.37, 8.57], [-1.9, 1.34, 8.67], [-1.9, 2.7, 10.58], [-3.8, 4.05, 10.53], [-0.0, 5.37, 12.45], [-1.9, 1.34, 12.45], [-1.9, 2.69, 14.35], [-0.0, 4.03, 14.35], [0.0, 5.37, 16.25], [-1.9, 1.34, 16.25], [-1.9, 2.69, 18.15], [-3.8, 4.03, 18.15], [0.01, 5.4, 19.99], [-1.91, 1.38, 20.1], [-1.8, 2.65, 22.04], [-3.8, 3.84, 21.83], [0.28, 5.16, 23.75], [-1.42, 2.13, 24.41], [-3.96, 5.43, 36.57], [-1.48, 6.32, 36.31], [-2.62, 4.48, 34.54], [-0.07, 5.24, 34.26], [-1.9, 6.1, 32.41], [0.64, 6.85, 32.07], [-0.52, 5.06, 30.3], [-3.05, 5.81, 29.96], [0.22, 6.7, 28.15], [-1.68, 4.75, 27.83], [-3.43, 5.65, 26.12], [-0.89, 6.37, 25.8], [1.73, 2.75, 36.57], [-7.18, 9.01, 36.31], [-8.32, 7.16, 34.54], [-5.77, 7.93, 34.26], [-7.59, 8.79, 32.41], [-5.05, 9.54, 32.07], [-6.22, 7.75, 30.29], [-8.74, 8.49, 29.95], [-5.5, 9.38, 28.16], [-7.39, 7.43, 27.78], [-9.2, 8.32, 26.02], [-6.61, 9.13, 25.85], [-4.6, 8.12, 36.57], [-5.91, 3.64, 36.31], [-3.26, 7.16, 34.54], [-4.51, 2.55, 34.26], [-6.33, 3.42, 32.41], [-3.79, 4.17, 32.07], [-4.96, 2.37, 30.31], [-3.68, 8.49, 29.96], [-4.23, 4.02, 28.2], [-2.32, 7.45, 27.85], [-4.14, 8.29, 25.94], [-5.38, 3.7, 25.8], [1.1, 5.43, 36.57], [-0.22, 0.95, 36.31], [2.44, 4.48, 34.54], [-10.2, 5.24, 34.26], [-0.63, 0.73, 32.41], [-9.48, 6.85, 32.07], [-10.65, 5.06, 30.3], [2.02, 5.81, 29.95], [-9.93, 6.69, 28.14], [3.35, 4.79, 27.82], [1.62, 5.66, 25.96], [0.35, 1.03, 25.71], [-9.03, 5.43, 36.57], [-6.55, 6.32, 36.31], [-7.69, 4.48, 34.54], [-5.14, 5.24, 34.26], [-6.96, 6.1, 32.41], [-4.42, 6.85, 32.07], [-5.6, 5.07, 30.3], [-8.12, 5.82, 29.95], [-4.86, 6.69, 28.13], [-6.77, 4.72, 27.82], [-8.55, 5.64, 26.06], [-5.95, 6.32, 25.78], [-3.33, 2.75, 36.57], [-0.85, 3.64, 36.31], [-1.99, 1.79, 34.54], [0.56, 2.55, 34.26], [-1.26, 3.42, 32.41], [1.28, 4.17, 32.07], [0.11, 2.38, 30.3], [-2.42, 3.12, 29.96], [0.85, 4.0, 28.15], [-1.05, 2.07, 27.84], [-2.92, 2.93, 26.1], [-0.34, 3.74, 25.84]], "relaxed_positions_A": [[-5.7, 8.44, 7.2], [-7.6, 4.12, 6.63], [-7.59, 5.37, 8.57], [-5.7, 6.71, 8.67], [-5.7, 8.07, 10.58], [-7.59, 9.42, 10.53], [-7.6, 5.37, 12.45], [-5.7, 6.71, 12.45], [-5.7, 8.06, 14.35], [-7.6, 4.03, 14.35], [-7.6, 5.37, 16.25], [-5.7, 6.71, 16.25], [-5.7, 8.06, 18.15], [-7.6, 9.4, 18.15], [-7.55, 5.44, 19.99], [-5.66, 6.76, 20.08], [-5.72, 8.3, 21.82], [-7.71, 9.45, 21.87], [-7.17, 4.77, 24.05], [-5.69, 7.82, 24.1], [-5.7, 3.07, 7.2], [-3.8, 4.12, 6.63], [-3.8, 5.37, 8.57], [-1.9, 6.71, 8.67], [-5.7, 2.7, 10.58], [-7.59, 4.05, 10.53], [-3.8, 5.37, 12.45], [-1.9, 6.71, 12.45], [-5.7, 2.69, 14.35], [-3.8, 4.03, 14.35], [-3.8, 5.37, 16.25], [-1.9, 6.71, 16.25], [-1.9, 8.06, 18.15], [-7.6, 4.03, 18.15], [-3.8, 5.35, 20.05], [-1.92, 6.69, 20.09], [-2.01, 7.97, 22.04], [-7.54, 4.13, 21.88], [-4.13, 4.81, 23.86], [-2.54, 7.21, 24.35], [1.9, 3.07, 7.2], [-7.6, 9.49, 6.63], [-7.59, 10.74, 8.57], [-9.49, 6.71, 8.67], [1.9, 2.7, 10.58], [0.0, 4.05, 10.53], [3.8, 5.37, 12.45], [-9.49, 6.71, 12.45], [1.9, 2.69, 14.35], [-7.6, 9.4, 14.35], [0.0, 0.0, 16.25], [-9.49, 6.71, 16.25], [1.9, 2.69, 18.15], [0.0, 4.03, 18.15], [-0.07, 0.03, 20.0], [-9.51, 6.67, 20.01], [-9.47, 7.92, 21.94], [0.08, 4.0, 21.82], [3.05, 4.62, 24.05], [-9.33, 6.91, 24.12], [-1.9, 3.07, 7.2], [-0.0, 4.12, 6.63], [0.0, 5.37, 8.57], [-1.9, 1.34, 8.67], [-1.9, 2.7, 10.58], [-3.8, 4.05, 10.53], [0.0, 5.37, 12.45], [-1.9, 1.34, 12.45], [-1.9, 2.69, 14.35], [0.0, 4.03, 14.35], [0.0, 5.37, 16.25], [-1.9, 1.34, 16.25], [-1.9, 2.69, 18.15], [-3.8, 4.03, 18.15], [0.02, 5.41, 20.0], [-1.91, 1.4, 20.1], [-1.82, 2.69, 22.09], [-3.81, 3.88, 21.86], [0.38, 5.16, 23.74], [-1.39, 2.18, 24.42], [-3.97, 5.4, 36.58], [-1.49, 6.29, 36.32], [-2.63, 4.44, 34.55], [-0.08, 5.21, 34.27], [-1.9, 6.07, 32.43], [0.64, 6.82, 32.08], [-0.53, 5.03, 30.31], [-3.05, 5.8, 29.99], [0.2, 6.66, 28.15], [-1.66, 4.74, 27.88], [-3.39, 5.62, 26.14], [-0.86, 6.35, 25.75], [1.73, 2.71, 36.58], [-7.18, 8.97, 36.32], [-8.32, 7.13, 34.55], [-5.77, 7.89, 34.27], [-7.6, 8.76, 32.43], [-5.06, 9.51, 32.08], [-6.22, 7.71, 30.28], [-8.72, 8.47, 29.99], [-5.5, 9.35, 28.12], [-7.39, 7.43, 27.8], [-9.13, 8.3, 26.05], [-6.6, 9.16, 25.8], [-4.6, 8.08, 36.58], [-5.92, 3.6, 36.32], [-3.26, 7.13, 34.55], [-4.51, 2.52, 34.27], [-6.33, 3.38, 32.43], [-3.79, 4.13, 32.08], [-4.97, 2.34, 30.3], [-3.67, 8.48, 29.99], [-4.25, 3.99, 28.19], [-2.32, 7.43, 27.86], [-4.15, 8.26, 25.95], [-5.32, 3.67, 25.8], [1.1, 5.4, 36.58], [-0.22, 0.92, 36.32], [2.44, 4.44, 34.55], [-10.21, 5.21, 34.27], [-0.63, 0.7, 32.43], [-9.49, 6.82, 32.08], [-10.65, 5.03, 30.29], [2.03, 5.78, 30.0], [-9.95, 6.66, 28.14], [3.37, 4.78, 27.86], [1.63, 5.64, 26.05], [0.37, 1.04, 25.73], [-9.03, 5.4, 36.58], [-6.55, 6.29, 36.32], [-7.69, 4.44, 34.55], [-5.14, 5.21, 34.27], [-6.96, 6.07, 32.43], [-4.42, 6.82, 32.08], [-5.6, 5.03, 30.29], [-8.1, 5.8, 29.98], [-4.87, 6.67, 28.1], [-6.77, 4.71, 27.88], [-8.53, 5.66, 26.08], [-5.94, 6.26, 25.78], [-3.33, 2.71, 36.58], [-0.85, 3.6, 36.32], [-1.99, 1.76, 34.55], [0.55, 2.52, 34.27], [-1.27, 3.38, 32.43], [1.27, 4.13, 32.08], [0.1, 2.34, 30.29], [-2.4, 3.11, 30.0], [0.86, 3.97, 28.15], [-1.05, 2.07, 27.87], [-2.9, 2.91, 26.11], [-0.32, 3.79, 25.84]], "largest_force_eV_per_A": 0.037}, "notes_on_the_results": {"warnings": ["The crystals have begun to react or mix, and the values include that. These atoms have lost at least half of their shortest bonds to their own crystal, and are bonded to the other: 3 Zn of ZnS (from S to Re) and 3 S of ZnS (from Zn to Re)."]}, "run_times": ["structure search with the learned potential PET-MAD and D3 (152 atoms): 287 s on 16 vCPUs (AMD EPYC).", "r²SCAN+rVV10 potentials and edges of a bulk crystal in our DFT code (2 atoms): 4 s on 16 vCPUs (AMD EPYC).", "HSE06 band edges of a bulk crystal in our DFT code (2 atoms): 9 s on 16 vCPUs (Intel Xeon).", "r²SCAN+rVV10 relaxation of a slab in our DFT code, 3 runs (72 to 152 atoms): 37 to 2,604 s each on 16 vCPUs (AMD EPYC, Intel Xeon).", "r²SCAN+rVV10 single point of a slab in our DFT code (152 atoms): 547 s on 60 vCPUs (Intel Xeon).", "r²SCAN+rVV10 single point of a slab in our DFT code, 2 runs (72 to 80 atoms): 88 to 174 s each on 16 vCPUs (AMD EPYC)."]}